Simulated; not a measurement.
{"formula": "Y3Mg2Ni2", "space_group": "Cmmm", "property": "a calculation that gave no result", "of": {"calculation": "the spins' linear response", "settings": {"transition": "Néel", "functional": "r2SCAN"}}, "method": {"name": "the spins' linear response, for the crystal as relaxed in r²SCAN", "program": "dft"}, "caution": "The crystal's structure or ground state is in some doubt; see the notes after the results.", "structure": {"cell": {"a": 3.856, "b": 22.291, "c": 3.727}, "sites": [["Y", "2a", 0, 0, 0], ["Y", "4i", 0, 0.1785, 0], ["Mg", "4j", 0, 0.4109, 0.5], ["Ni", "4j", 0, 0.2807, 0.5]], "relaxed_in": "r²SCAN", "starting_structure": "a guess, made by putting other elements into another crystal's structure, and relaxing or resizing it with learned potentials"}, "ground_state": {"method": "r²SCAN", "program": "dft", "energy_above_hull_meV_per_atom": 1, "magnetic_order": "antiferromagnetic", "kind_of_order_is_decided_in_this_method": false}, "notes_on_the_results": {"notes": ["The calculation in r²SCAN gave no ordering temperature. The response couldn't be completed, as happens where a moment dies on the finer mesh or the state is unstable, so there are no values.", "The remaining notes are on the crystal's structure and ground state.", "The magnetic order is undecided, since the lowest states are too close to rank with confidence. DFT often gives a metal weak moments that the real one lacks, so this one's may not be real."]}, "run_times": {"this_calculation": ["r²SCAN single point (14 atoms, 48 k-points, spin-polarised, light settings): 14 s on 4 vCPUs (AMD EPYC).", "r²SCAN single point with exchange couplings, stopped by an error (14 atoms, 364 k-points, spin-polarised): 3.9 min on 16 vCPUs (AMD EPYC).", "Together these used 63 vCPU-minutes."]}}